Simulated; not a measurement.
{"series": "Selective deposition: each precursor on a layer of Si(nPr)Cl₃ [trichloro(propyl)silane] on bare TiN(100)", "what_changes": "the precursor", "about": "These values are gathered from the members' own records, and the series may have further members that aren't given here. A pair of members is compared in the methods that have both. The methods disagree on it if two put it in opposite orders, each by more than any stated margin, and it's otherwise too close to tell if one is within that margin. Signs are counted likewise. A percentage is null where the mean size is within the margin. Agreement between methods doesn't show that they're right.", "quantities": [{"quantity": "the whole precursor's adsorption energy on the full layer, in eV", "methods_and_checks": ["Plane-wave PAW DFT on slabs in the DFT code. Learned potentials proposed the structures, r²SCAN+rVV10 converged them, and any other method is a single point on those. Energies have no zero-point terms. Each member has the fastest of its searched reactions, by transition-state theory at 250 °C and 10 Pa, so the sort can change along the series. A product can fall back until its by-product leaves, or until a further step uses it up, which is assumed to take a second. An H atom that splits off an arriving molecule on a metal is assumed not to return. The layer is one packing in a small periodic cell, on an ideal slab, and a missing molecule repeats in every cell. A real layer has a range of gaps, and boundaries and dirt, and can spread aside to make room. A co-reactant can also change it, as by hydrolysing a silane's remaining ligands. So these numbers don't say whether a real film grows. No barrier in a layer has been checked against a measurement. Forty cases on layers were searched again, from another seed and with twice the effort. In r²SCAN+rVV10, 76 bound states moved by 0.06 eV on average (5% of the binding), and three were lower by 0.2 to 0.9 eV. 126 reactions' tops moved by 0.15 eV (13% of their mean distance from the gas's level): 12 were lower by 0.2 to 1.3 eV, and 14 higher by 0.2 to 1.0. So the fastest rate at 250 °C moved over a hundredfold on 17 of 75 faces. Both searches share their potentials and their rules for sites, and can miss the same path. These are calculated steps on ideal slabs, and no forecast of whether or where a film grows, even where the methods agree. A rule that we built on such steps called 22 of 50 published cases of selective deposition rightly (44%), where always saying “no selectivity” gets 25."], "members": [{"member": "Mo(CO)₆ [hexacarbonylmolybdenum]", "r²SCAN+rVV10": -1.11, "rev-vdW-DF2": -0.83, "optB88-vdW": -1.14}, {"member": "MoCl₅ [molybdenum pentachloride]", "r²SCAN+rVV10": -3.35, "rev-vdW-DF2": -2.69, "optB88-vdW": -3.01}, {"member": "MoO₂Cl₂ [dichlorodioxomolybdenum]", "r²SCAN+rVV10": -3.58, "rev-vdW-DF2": -3.06, "optB88-vdW": -3.25}, {"member": "Ru(EtCp)₂ [bis(ethylcyclopentadienyl)ruthenium]", "r²SCAN+rVV10": -0.89, "rev-vdW-DF2": -0.8, "optB88-vdW": -1.11}, {"member": "RuO₄ [ruthenium tetroxide]", "r²SCAN+rVV10": -6.27, "rev-vdW-DF2": -5.08, "optB88-vdW": -5.48}]}, {"quantity": "the energy of the fastest reaction's top on the full layer, from the reactants, in eV"}, {"quantity": "the whole precursor's adsorption energy on the layer with one molecule missing, in eV", "methods_and_checks": ["Plane-wave PAW DFT on slabs in the DFT code. Learned potentials proposed the structures, r²SCAN+rVV10 converged them, and any other method is a single point on those. Energies have no zero-point terms. Each member has the fastest of its searched reactions, by transition-state theory at 250 °C and 10 Pa, so the sort can change along the series. A product can fall back until its by-product leaves, or until a further step uses it up, which is assumed to take a second. An H atom that splits off an arriving molecule on a metal is assumed not to return. The layer is one packing in a small periodic cell, on an ideal slab, and a missing molecule repeats in every cell. A real layer has a range of gaps, and boundaries and dirt, and can spread aside to make room. A co-reactant can also change it, as by hydrolysing a silane's remaining ligands. So these numbers don't say whether a real film grows. No barrier in a layer has been checked against a measurement. Forty cases on layers were searched again, from another seed and with twice the effort. In r²SCAN+rVV10, 76 bound states moved by 0.06 eV on average (5% of the binding), and three were lower by 0.2 to 0.9 eV. 126 reactions' tops moved by 0.15 eV (13% of their mean distance from the gas's level): 12 were lower by 0.2 to 1.3 eV, and 14 higher by 0.2 to 1.0. So the fastest rate at 250 °C moved over a hundredfold on 17 of 75 faces. Both searches share their potentials and their rules for sites, and can miss the same path. These are calculated steps on ideal slabs, and no forecast of whether or where a film grows, even where the methods agree. A rule that we built on such steps called 22 of 50 published cases of selective deposition rightly (44%), where always saying “no selectivity” gets 25."], "members": [{"member": "Mo(CO)₆ [hexacarbonylmolybdenum]", "r²SCAN+rVV10": -1.31, "rev-vdW-DF2": -1.0, "optB88-vdW": -1.34}, {"member": "MoCl₅ [molybdenum pentachloride]", "r²SCAN+rVV10": -5.77, "rev-vdW-DF2": -5.04, "optB88-vdW": -5.29}, {"member": "MoO₂Cl₂ [dichlorodioxomolybdenum]", "r²SCAN+rVV10": -4.31, "rev-vdW-DF2": -3.66, "optB88-vdW": -3.91}, {"member": "Ru(EtCp)₂ [bis(ethylcyclopentadienyl)ruthenium]", "r²SCAN+rVV10": -1.65, "rev-vdW-DF2": -1.45, "optB88-vdW": -1.78}, {"member": "RuO₄ [ruthenium tetroxide]", "note": "No sound bound state of the whole precursor was found, but a pose reacted as DFT relaxed it."}]}, {"quantity": "the energy of the fastest reaction's top on the layer with one molecule missing, from the reactants, in eV"}]}